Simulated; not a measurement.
{"property": "nucleation of a metal on a surface: a small cluster, flat against heaped", "metal": "Al", "atoms": 4, "substrate": "Ir(111)", "series": ["Al clusters on Ir(111), by the number of atoms", "Clusters of 4 atoms on Ir(111), by the metal", "Clusters of 4 Al atoms, by the substrate"], "slab": "The slab was cut from the bulk crystal, and its lowest 32 atoms are held. Its cell has 64 atoms.", "method": "Plane-wave PAW DFT, with a dipole correction, a 3×3 k-mesh and 0.15 eV of Gaussian smearing, from which the energies are extrapolated to none. r²SCAN+rVV10 (cutoff 570 eV) chose the structures. RPBE (420 eV) and PBEsol (420 eV) relaxed those again wherever they give a value, with no wider search. Each of these has its own lattice constant. In the DFT code each final energy had a search for lower electronic states with collinear spins, which doesn't try every magnetic order. There is no spin–orbit, zero-point or thermal term, and no vibrations were calculated. The free atom is in each method's lowest state, which needn't be the real atom's.", "search": "The learned potentials PET-MAD-S v1.6.0 and PET-OMat-S v1.0.0 (with D3) relaxed 200 random, grown and altered starts, and any that split or came within 4.3 Å of its periodic image was dropped. r²SCAN+rVV10 at 450 eV on a 2×2 k-mesh shifted off Γ began to relax 16 of their low structures, and went on with 6, of which 3 had the full settings. A potential also chose some of the relaxations' steps, but every structure here ends on DFT's own forces (at most 0.06 eV/Å, or 0.08 in the other relaxed methods).", "definitions": "A cluster is heaped if an atom sits on top of others, or stands over 1.2 Å above one and clearly further from the slab, so an upright one counts. Any other is called flat, and can be tilted, puckered or even three-dimensional. Either may be a saddle. One under which a bond of the slab has parted counts apart, as reacted. Reactions, alloying and defects weren't searched for. But for their difference, the energies are of the lower of flat and heaped, and a positive binding is a gain.", "known_errors": "This method missed our own marks against measurements. In r²SCAN+rVV10, dimers' binding on metals had a median error of 47% (0.09 eV; always guessing the measured median gives 34%), too strong in 6 of 14, with the right sign in 10 of 11 changes over 0.1 eV. Lone atoms' binding, nearly all on metals, had a median error of 26% (0.53 eV; always guessing the measured median gives 15%), too strong in 21 of 26, with the right sign in 48 of 62 changes over 0.1 eV. Whether the flat cluster of six is the lower gave the observed wetting in 50 of 59 pairs, and wrongly said 'wets' in 9 and 'does not wet' in 0, while guessing that metals alone are wetted gets 50. No nitride, silica or passivated face was among these. A search of twice the effort from another seed, on 25 random pairs of this sort, ended over 0.1 eV lower for 8 of 129 structures and as much higher for 1 (by at most 1.2 eV, or 11% of that one's binding against free atoms). It found 6 forms that the first hadn't, and missed 3. With a denser mesh (and a metal one layer thicker) or a wider sheet, the binding per atom of 12 clusters of four against free atoms moved by at most 0.09 eV (2%). Heaped less flat moved by at most 0.11 eV (10% of its mean size), but for one case whose new search missed the lowest heap, by 2.0 eV.", "energies_eV": {"heaped less flat, for the whole cluster (positive if flat is lower)": {"r²SCAN+rVV10": 1.77, "RPBE": 1.39, "PBEsol": 1.67}, "binding per atom, against lone adatoms": {"r²SCAN+rVV10": 0.15, "RPBE": 0.16, "PBEsol": 0.16}, "binding of the last atom, against a lone adatom": {"r²SCAN+rVV10": 0.11, "RPBE": 0.12, "PBEsol": 0.12}, "energy per atom over the bulk metal": {"r²SCAN+rVV10": -1.18, "RPBE": -0.94, "PBEsol": -1.06}, "binding per atom, against free atoms": {"r²SCAN+rVV10": 4.92, "RPBE": 4.1, "PBEsol": 4.87}, "binding against two clusters, of 2 and 2 atoms": {"r²SCAN+rVV10": 0.5, "RPBE": 0.48, "PBEsol": 0.49}}, "agreement_on_the_sign": {"heaped less flat, for the whole cluster (positive if flat is lower)": "all 3 methods agree", "binding per atom, against lone adatoms": "all 3 methods agree"}, "structures_in_r²SCAN+rVV10": {"surface_cell_ang": [[10.84, 0.0], [5.42, 9.39]], "flat": {"shape": "planar", "raised_atoms": 0, "distances_between_neighbours_ang": [2.74, 2.76, 2.77, 2.78], "each_atom's_nearest_in_the_slab_ang": ["Ir 2.45, Ir 2.48, Ir 2.50", "Ir 2.51, Ir 2.53, Ir 2.53", "Ir 2.45, Ir 2.49, Ir 2.50", "Ir 2.45, Ir 2.49, Ir 2.50"], "heights_over_the_clean_slab's_highest_atom_but_H_ang": [1.93, 2.03, 1.95, 1.96], "largest_move_of_a_slab_atom_but_H_ang": 0.1, "bader_charge_e": 5.5, "atoms'_Hirshfeld_moments_muB": [0.0, 0.0, 0.0, 0.0], "moment_of_the_cell_muB": 0.0, "work_function_eV": 4.57, "binding_within_the_cluster_lifted_off_and_frozen_eV": 5.6, "binding_of_that_frozen_cluster_to_the_slab_eV": 14.07, "distance_to_its_periodic_image_ang": 5.3, "atoms_from_its_middle_ang": ["Al 3.09 0.58 -0.04", "Al 0.36 0.59 0.06", "Al -1.03 -1.79 -0.01", "Al -2.42 0.62 -0.01"], "nearest_slab_atoms_ang": ["Ir -1.03 -3.36 -1.89", "Ir 4.44 1.43 -1.90", "Ir -3.78 1.42 -1.88", "Ir 3.05 -1.04 -1.92", "Ir -1.01 1.45 -1.89", "Ir -2.44 -0.99 -1.91", "Ir 0.37 -0.99 -1.92", "Ir 1.67 1.44 -1.90"]}, "heaped": {"shape": "three-dimensional", "raised_atoms": 1, "distances_between_neighbours_ang": [2.55, 2.55, 2.55, 3.37, 3.37, 3.37], "each_atom's_nearest_in_the_slab_ang": ["Ir 3.42", "Ir 2.45, Ir 2.45, Ir 2.63", "Ir 2.45, Ir 2.45, Ir 2.63", "Ir 2.45, Ir 2.45, Ir 2.64"], "heights_over_the_clean_slab's_highest_atom_but_H_ang": [3.62, 1.98, 1.98, 1.98], "largest_move_of_a_slab_atom_but_H_ang": 0.2, "atoms'_Hirshfeld_moments_muB": [0.0, 0.0, 0.0, 0.0], "moment_of_the_cell_muB": 0.0, "work_function_eV": 4.64, "binding_within_the_cluster_lifted_off_and_frozen_eV": 5.97, "binding_of_that_frozen_cluster_to_the_slab_eV": 11.94, "distance_to_its_periodic_image_ang": 7.5, "atoms_from_its_middle_ang": ["Al 0.00 0.00 1.23", "Al -1.69 -0.97 -0.41", "Al 0.00 1.95 -0.41", "Al 1.69 -0.97 -0.41"], "nearest_slab_atoms_ang": ["Ir 1.36 -2.42 -2.36", "Ir -2.78 0.04 -2.36", "Ir -1.42 2.39 -2.36", "Ir 2.78 0.04 -2.36", "Ir -1.36 -2.42 -2.36", "Ir 1.42 2.39 -2.36", "Ir 0.00 0.00 -2.19", "Ir 4.08 -2.35 -2.38", "Ir -4.08 -2.36 -2.38", "Ir 0.00 4.71 -2.38"]}}, "lone_adatom": {"binding_against_the_free_atom_eV": {"r²SCAN+rVV10": 4.77, "RPBE": 3.94, "PBEsol": 4.71}, "in_r²SCAN+rVV10": {"each_atom's_nearest_in_the_slab_ang": ["Ir 2.43, Ir 2.43, Ir 2.43"], "heights_over_the_clean_slab's_highest_atom_but_H_ang": [1.83], "largest_move_of_a_slab_atom_but_H_ang": 0.1, "bader_charge_e": 1.48, "atoms'_Hirshfeld_moments_muB": [0.0], "moment_of_the_cell_muB": 0.0, "work_function_eV": 5.05}}, "free_atom's_unpaired_electrons": {"r²SCAN+rVV10": 1.0, "RPBE": 1.0, "PBEsol": 1.0}, "bulk_metal_cohesive_energy_eV": {"r²SCAN+rVV10": 3.74, "RPBE": 3.16, "PBEsol": 3.81}, "clean_slab_in_r²SCAN+rVV10": {"work_function_eV": 5.57}, "other_runs": "Those of the lone adatom, the clean slab and the other references are in this pair's record of two atoms, and each smaller cluster's in its own.", "run_times": ["search for a cluster's structures on the learned potential PET-MAD-S v1.6.0 (68 atoms): 230 s on 8 vCPUs (Intel Xeon).", "search for a cluster's structures on the learned potential PET-OMat-S v1.0.0 (68 atoms): 129 s on 8 vCPUs (Intel Xeon).", "r²SCAN+rVV10 points of a first look at a cluster (first steps chosen on PET-MAD-S v1.6.0, corrected to them), in the DFT code, 8 runs (68 atoms): 97 to 172 s each on 8 vCPUs (AMD EPYC, AMD EPYC 9755, Intel Xeon).", "r²SCAN+rVV10 points of a first look at a cluster (first steps chosen on PET-OMat-S v1.0.0, corrected to them), in the DFT code, 8 runs (68 atoms): 59 to 144 s each on 8 vCPUs (AMD EPYC, AMD EPYC 9755, Intel Xeon).", "r²SCAN+rVV10 points that relax a cluster, with the search for lower states (first steps chosen on PET-OMat-S v1.0.0, corrected to them), in the DFT code, 3 runs (68 atoms): 1,210 to 2,894 s each on 16 vCPUs (AMD EPYC 9755, Intel Xeon).", "RPBE points that relax a cluster, with the search for lower states (first steps chosen on PET-OMat-S v1.0.0, corrected to them), in the DFT code, 2 runs (68 atoms): 316 to 338 s each on 16 vCPUs (Intel Xeon).", "PBEsol points that relax a cluster, with the search for lower states (first steps chosen on PET-OMat-S v1.0.0, corrected to them), in the DFT code, 2 runs (68 atoms): 307 to 463 s each on 16 vCPUs (AMD EPYC, Intel Xeon).", "r²SCAN+rVV10 single points of a cluster lifted off its slab, with the search for lower states, in the DFT code, 2 runs (4 atoms): 143 to 245 s each on 8 vCPUs (AMD EPYC 9755)."]}